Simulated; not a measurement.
{"title": "S dissolved in Pd₂Si, between its sites and at its vacancies", "series": ["Light impurities in Pd₂Si, at Pd vacancies", "Light impurities in Pd₂Si, at Si vacancies", "Light impurities in Pd₂Si, between the sites", "S in silicides, at vacancies", "S in silicides, between the sites"], "method": "Plane-wave PAW DFT in VASP 6.6.1, in a neutral periodic cell of the ideal crystal, of fixed size, with no spin–orbit coupling. The supercells have no spin, though PBEsol tested the guest's main structures for a moment. The learned potentials PET-OMat-S 1.0 and PET-MAD-S 1.6 proposed structures and shaped the optimiser's steps, and give none of the values. r²SCAN relaxed them with quicker settings: a coarse 2×2×2 k-mesh, a smearing of 0.2 eV, a cutoff of 400 eV, and softer PAW datasets, some with fewer semicore shells. Those also gave the guest's force constants, by central differences with the host held still. Its final energies are single points at 500 eV, with the recommended or harder datasets, on a 5×5×4 mesh in the coarse mesh's density (Harris's energy), extrapolated from a smearing of 0.1 eV to none. For those each structure was given any symmetry that it had within 0.1 Å, and stretched to those datasets' lattice, which was relaxed at 800 eV. r²SCAN+rVV10, PBEsol and RPBE gave single points at those structures on the coarse mesh, stretched to each one's own lattice (for r²SCAN+rVV10 only to first order, by the pressure), and take r²SCAN's correction for the mesh and its force constants. Each relaxed its own gases and elements.", "search": "Each potential relaxed the guest from starts all over the crystal and within 2.8 Å of each vacancy, and shook the lowest forms. Forms with a neighbour of another element in the vacancy, and the guest at that neighbour's site, were also sought. r²SCAN screened the unlike low ones by single points, and relaxed the likeliest. A lower form can be missed, and the guest meets no other defect or guest. Twenty random cases were searched again, harder and from another seed but with the same potentials. They gave no lower interstitial, and one trap that was 0.04 eV lower. ", "definitions": "A solution energy is that of putting one guest atom in the crystal, in the lowest form found, and is positive where that costs energy. It's static unless it has the zero-point energies, of the guest and the gas alone. At a vacancy the guest may take the empty site or lie beside it, and the removed atom joins its own pure element (face-centred cubic Pd; diamond-cubic Si), so those energies are lower in a crystal that is poor in that element, and the sites are not for one equilibrium. A binding energy is that gained when an interstitial guest meets a vacancy that is already there. A solubility is the guests per host atom in equilibrium with 1 bar of each named gas, for an ideal gas and guests that don't meet. Above about −2 it only says how far the guest's activity must fall for the solution to be dilute, and any compound that the guest forms with the host would cap it. Values at a temperature count the guest's own harmonic vibrations and its equivalent places, but not the host's vibrations, expansion, melting or changes of phase, which can be worth a decade or two. A relaxation volume is the defect's swelling of the crystal at a fixed shape: the rise in the cell's pressure times its volume, over the bulk modulus for an even scaling of the perfect crystal. A free crystal's can differ much where the crystal is anisotropic or its atoms shift under pressure, and a small one even in sign. The strain energy is roughly what the even swelling would release, and hasn't been taken off.", "known_errors": "We found no sound measurement for this sort of guest and host, so these values are unchecked. In tests, a still finer mesh moved solution and binding energies by up to 0.07 eV (6%) in eight cases, harder datasets at 600 eV by up to 0.04 eV (1%) in six, and a self-consistent density moved five solution energies by up to 0.03 eV (1%). Seventeen metals' vacancies were within 3% of a second program's. The fine mesh's own correction can be 0.6 eV (20 to 60%), so the other methods, which borrow it, aren't wholly independent. The cell's size wasn't tested. Relaxation volumes come from the coarse mesh, and were up to 12% off for five interstitials, and probably about 20% for copper's vacancy, though one doubtful test gave 50%.", "host": {"name": "Pd₂Si", "structure": "Fe₂P type", "space_group": "P-62m (189)", "r²SCAN lattice constants, Å": [6.475, 6.475, 3.509], "r²SCAN bulk modulus, under a uniform stretch with no relaxation, GPa": 197, "supercell": "108 sites, about 11 Å or more from their images", "formation energy, eV per atom": {"r²SCAN": -0.69, "r²SCAN+rVV10": -0.7, "PBEsol": -0.76, "RPBE": -0.66}, "r²SCAN mean Bader charges, e": {"Pd": -0.39, "Si": 0.77}}, "forms": {"as an interstitial": {"solution energy, eV": {"from S₂ gas": {"static": {"r²SCAN": 0.72, "r²SCAN+rVV10": 0.6, "PBEsol": 0.66, "RPBE": 0.93}, "with zero-point energies": {"r²SCAN": 0.74, "r²SCAN+rVV10": 0.62, "PBEsol": 0.68, "RPBE": 0.96}}, "from H₂S, leaving H₂": {"static": {"r²SCAN": 1.54, "r²SCAN+rVV10": 1.41, "PBEsol": 1.62, "RPBE": 1.71}, "with zero-point energies": {"r²SCAN": 1.45, "r²SCAN+rVV10": 1.32, "PBEsol": 1.54, "RPBE": 1.62}}}, "agreement": "r²SCAN, r²SCAN+rVV10, PBEsol and RPBE put the static solution energy from S₂ gas from 0.60 to 0.93 eV, a spread of 46% of r²SCAN's value.", "log₁₀ of the solubility in this form": {"under S₂": {"100 °C": {"r²SCAN": -15.1, "r²SCAN+rVV10": -13.5, "PBEsol": -14.3, "RPBE": -18.1}, "400 °C": {"r²SCAN": -10.6, "r²SCAN+rVV10": -9.7, "PBEsol": -10.2, "RPBE": -12.3}, "800 °C": {"r²SCAN": -8.5, "r²SCAN+rVV10": -7.9, "PBEsol": -8.2, "RPBE": -9.5}}, "under H₂S and H₂": {"100 °C": {"r²SCAN": -23.0, "r²SCAN+rVV10": -21.4, "PBEsol": -24.2, "RPBE": -25.4}, "400 °C": {"r²SCAN": -14.0, "r²SCAN+rVV10": -13.0, "PBEsol": -14.6, "RPBE": -15.3}, "800 °C": {"r²SCAN": -9.6, "r²SCAN+rVV10": -9.0, "PBEsol": -10.1, "RPBE": -10.5}}}, "r²SCAN's lowest form": {"form": "The guest lies 1.33 Å from the nearest site, which is one of Si. Sites with no atom of their own within 0.7 Å: Si (1.3 Å from the guest), Si (2.2 Å from the guest). An atom of Si (2.2 Å from the guest) lies off the sites, or shares one. An atom of Si (3.2 Å from the guest) lies off the sites, or shares one.", "guest's nearest atoms' distances, Å": {"Si": [2.23], "Pd": [2.38, 2.38, 2.38, 2.76, 2.76, 2.76]}, "guest's Bader charge, e": -0.72, "guest's Bader volume, Å³": 15.6, "quanta of the guest's vibrations, meV": [30, 32, 32], "relaxation volume, Å³": 19.3, "strain energy of the fixed cell, eV": 0.15, "atoms around the guest (x y z from it, Å)": "Si 0.00 0.00 2.23; Pd -0.67 -2.24 -0.45; Pd -1.60 1.71 -0.45; Pd 2.28 0.54 -0.45; Pd -2.35 -0.43 1.39; Pd 1.54 -1.82 1.39; Pd 0.80 2.24 1.39; Si 0.00 0.00 -3.19; Pd -2.27 -0.41 -2.23; Pd 1.49 -1.76 -2.23; Pd 0.78 2.17 -2.23"}}, "at the Pd vacancy": {"site": "Pd has 2 kinds of site, and its lowest vacancy found is on the Wyckoff site 3g with or without the guest.", "lone vacancy's formation energy, eV": {"r²SCAN": 1.56, "r²SCAN+rVV10": 1.7, "PBEsol": 1.72, "RPBE": 1.45}, "solution energy, with the making of the vacancy, eV": {"from S₂ gas": {"static": {"r²SCAN": 1.82, "r²SCAN+rVV10": 1.74, "PBEsol": 1.67, "RPBE": 1.93}, "with zero-point energies": {"r²SCAN": 1.83, "r²SCAN+rVV10": 1.74, "PBEsol": 1.68, "RPBE": 1.93}}, "from H₂S, leaving H₂": {"static": {"r²SCAN": 2.64, "r²SCAN+rVV10": 2.55, "PBEsol": 2.64, "RPBE": 2.7}, "with zero-point energies": {"r²SCAN": 2.53, "r²SCAN+rVV10": 2.44, "PBEsol": 2.53, "RPBE": 2.59}}}, "binding energy, eV": {"static": {"r²SCAN": 0.46, "r²SCAN+rVV10": 0.56, "PBEsol": 0.7, "RPBE": 0.46}, "with zero-point energies": {"r²SCAN": 0.48, "r²SCAN+rVV10": 0.58, "PBEsol": 0.72, "RPBE": 0.48}}, "agreement": "r²SCAN, r²SCAN+rVV10, PBEsol and RPBE put the static binding energy from 0.46 to 0.70 eV, a spread of 52% of r²SCAN's value.", "log₁₀ of the vacancies per host atom that would trap half of the guests": {"100 °C": {"r²SCAN": -7.5, "r²SCAN+rVV10": -9.0, "PBEsol": -10.8, "RPBE": -7.5}, "400 °C": {"r²SCAN": -4.8, "r²SCAN+rVV10": -5.6, "PBEsol": -6.6, "RPBE": -4.8}, "800 °C": {"r²SCAN": -3.5, "r²SCAN+rVV10": -4.0, "PBEsol": -4.6, "RPBE": -3.5}}, "in r²SCAN": {"form": "The guest lies 1.2 Å from the nearest site, which is one of Pd. Site with no atom of its own within 0.7 Å: Pd (1.2 Å from the guest).", "guest's nearest atoms' distances, Å": {"Si": [2.42, 2.42], "Pd": [2.51, 2.74, 2.77, 2.77, 2.79, 2.79]}, "guest's Bader charge, e": -0.76, "guest's Bader volume, Å³": 17.8, "quanta of the guest's vibrations, meV": [15, 19, 23], "relaxation volume, Å³": 8.9, "strain energy of the fixed cell, eV": 0.03, "atoms around the guest (x y z from it, Å)": "Si 0.30 0.76 2.27; Si 0.30 0.76 -2.27; Pd -1.04 2.28 0.00; Pd 2.47 1.19 0.00; Pd -2.10 0.35 1.77; Pd -2.10 0.35 -1.77; Pd 1.84 -1.09 1.79; Pd 1.84 -1.09 -1.79; Si -3.02 -1.13 0.00"}}, "at the Si vacancy": {"site": "Si has 2 kinds of site, and its lowest vacancy found is on the Wyckoff site 2c with or without the guest.", "lone vacancy's formation energy, eV": {"r²SCAN": 2.32, "r²SCAN+rVV10": 2.52, "PBEsol": 2.95, "RPBE": 2.1}, "solution energy, with the making of the vacancy, eV": {"from S₂ gas": {"static": {"r²SCAN": 0.72, "r²SCAN+rVV10": 0.59, "PBEsol": 0.83, "RPBE": 1.1}, "with zero-point energies": {"r²SCAN": 0.73, "r²SCAN+rVV10": 0.61, "PBEsol": 0.85, "RPBE": 1.12}}, "from H₂S, leaving H₂": {"static": {"r²SCAN": 1.53, "r²SCAN+rVV10": 1.41, "PBEsol": 1.79, "RPBE": 1.87}, "with zero-point energies": {"r²SCAN": 1.44, "r²SCAN+rVV10": 1.31, "PBEsol": 1.7, "RPBE": 1.78}}}, "binding energy, eV": {"static": {"r²SCAN": 2.32, "r²SCAN+rVV10": 2.52, "PBEsol": 2.78, "RPBE": 1.94}, "with zero-point energies": {"r²SCAN": 2.32, "r²SCAN+rVV10": 2.52, "PBEsol": 2.79, "RPBE": 1.95}}, "agreement": "r²SCAN, r²SCAN+rVV10, PBEsol and RPBE put the static binding energy from 1.94 to 2.78 eV, a spread of 36% of r²SCAN's value.", "log₁₀ of the vacancies per host atom that would trap half of the guests": {"100 °C": {"r²SCAN": -31.9, "r²SCAN+rVV10": -34.6, "PBEsol": -38.2, "RPBE": -26.8}, "400 °C": {"r²SCAN": -17.9, "r²SCAN+rVV10": -19.4, "PBEsol": -21.4, "RPBE": -15.1}, "800 °C": {"r²SCAN": -11.5, "r²SCAN+rVV10": -12.4, "PBEsol": -13.6, "RPBE": -9.7}}, "in r²SCAN": {"form": "The guest is on a site of Si, 0.0 Å from its centre.", "guest's nearest atoms' distances, Å": {"Pd": [2.37, 2.37, 2.37, 2.8, 2.8, 2.8, 2.8, 2.8, 2.8]}, "guest's Bader charge, e": -0.46, "guest's Bader volume, Å³": 15.6, "quanta of the guest's vibrations, meV": [17, 34, 34], "relaxation volume, Å³": 3.4, "strain energy of the fixed cell, eV": 0.0, "atoms around the guest (x y z from it, Å)": "Pd -2.33 -0.42 0.00; Pd 1.53 -1.81 0.00; Pd 0.80 2.23 0.00; Pd -0.68 -2.02 -1.81; Pd -1.41 1.60 -1.81; Pd 2.09 0.42 -1.81; Pd -0.68 -2.02 1.81; Pd -1.41 1.60 1.81; Pd 2.09 0.42 1.81"}}}, "run_times": ["a perfect crystal, relaxed in r²SCAN in VASP, 4 runs (1 to 9 atoms): 72 to 520 s each on 32 vCPUs (AMD EPYC, Intel Xeon).", "a perfect crystal, relaxed in PBEsol in VASP, 3 runs (1 to 9 atoms): 35 to 534 s each on 32 vCPUs (AMD EPYC, Intel Xeon).", "a perfect crystal, relaxed in RPBE in VASP, 3 runs (1 to 9 atoms): 33 to 388 s each on 32 vCPUs (AMD EPYC, Intel Xeon).", "a perfect crystal, relaxed in r²SCAN+rVV10 in VASP, 3 runs (1 to 9 atoms): 38 to 1,070 s each on 32 vCPUs (AMD EPYC, Intel Xeon).", "a reference gas, relaxed in r²SCAN in VASP, with its vibrations, 3 runs (2 to 3 atoms): 197 to 384 s each on 16 vCPUs (AMD EPYC).", "a reference gas, relaxed in PBEsol in VASP, with its vibrations, 3 runs (2 to 3 atoms): 159 to 232 s each on 16 vCPUs (AMD EPYC).", "a reference gas, relaxed in RPBE in VASP, with its vibrations, 3 runs (2 to 3 atoms): 90 to 222 s each on 16 vCPUs (AMD EPYC, Intel Xeon).", "a reference gas, relaxed in r²SCAN+rVV10 in VASP, with its vibrations, 3 runs (2 to 3 atoms): 550 to 1,131 s each on 16 vCPUs (AMD EPYC, Intel Xeon).", "single points in r²SCAN and r²SCAN+rVV10 in VASP, with Bader charges by critic2, and r²SCAN's levels on the fine mesh, 7 runs (107 to 109 atoms): 1,565 to 5,775 s each on 32 vCPUs (AMD EPYC, Intel Xeon).", "a PBEsol single point in VASP, on the coarse mesh, 7 runs (107 to 109 atoms): 579 to 762 s each on 16 vCPUs (AMD EPYC, Intel Xeon).", "a RPBE single point in VASP, on the coarse mesh, 7 runs (107 to 109 atoms): 459 to 792 s each on 16 vCPUs (AMD EPYC).", "a search for forms and paths with the learned potential PET-OMat-S 1.0, which only proposes structures (109 atoms): 2,132 s on 8 vCPUs (Intel Xeon).", "a search for forms and paths with the learned potential PET-MAD-S 1.6, which only proposes structures (109 atoms): 1,637 s on 8 vCPUs (Intel Xeon).", "the choice of the next runs, with any further paths from the learned potential PET-OMat-S 1.0, 20 runs: 2 to 325 s each on 4 vCPUs (AMD EPYC, Intel Xeon).", "a r²SCAN single point in VASP, to screen a proposed structure, 130 runs (107 to 109 atoms): 373 to 1,675 s each on 16 vCPUs (AMD EPYC, Intel Xeon).", "a r²SCAN relaxation in VASP, with the guest's force constants, 5 runs (108 to 109 atoms): 1,855 to 2,674 s each on 32 vCPUs (AMD EPYC).", "a r²SCAN search for a saddle in VASP, with the guest's force constants and a descent to its ends, 13 runs (109 atoms): 1,832 to 11,833 s each on 32 vCPUs (AMD EPYC, Intel Xeon).", "a r²SCAN search for a saddle in VASP, from an elastic band, with the guest's force constants and a descent to its ends, 4 runs (109 atoms): 11,104 to 20,212 s each on 32 vCPUs (AMD EPYC, Intel Xeon).", "PBEsol single points in VASP, with and without spin, 4 runs (108 to 109 atoms): 1,564 to 2,448 s each on 16 vCPUs (AMD EPYC).", "a search for single sites' forms with the learned potential PET-MAD-S 1.6, which only proposes structures, 2 runs (107 atoms): 1,439 to 1,622 s each on 4 vCPUs (AMD EPYC).", "a search for single sites' forms with the learned potential PET-OMat-S 1.0, which only proposes structures, 2 runs (107 atoms): 1,088 to 1,209 s each on 4 vCPUs (AMD EPYC).", "a r²SCAN relaxation in VASP, 4 runs (107 atoms): 832 to 959 s each on 32 vCPUs (AMD EPYC, Intel Xeon).", "a search for the guest's forms at a vacancy with the learned potential PET-OMat-S 1.0, which only proposes structures, 4 runs (108 atoms): 201 to 545 s each on 8 vCPUs (AMD EPYC, Intel Xeon).", "a search for the guest's forms at a vacancy with the learned potential PET-MAD-S 1.6, which only proposes structures, 2 runs (108 atoms): 409 to 528 s each on 8 vCPUs (Intel Xeon)."]}